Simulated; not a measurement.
{"formula": "Fr2ReCl6", "space_group": "Fm-3m", "property": "effective masses", "method": {"name": "r²SCAN+rVV10 without spin–orbit coupling or phonons, as the bare bands' conductivity masses, averaged over each edge's carriers at 300 K", "program": "The DFT code and BoltzTraP2 26.3.1"}, "notes": ["The distance to the next band is the least at one k-point, among the states within 0.1 eV of the edge.", "The masses are averaged over magnetic domains.", "Spin–orbit coupling on its heavy atoms can change the masses markedly.", "The moments are held in their order, which a real crystal may have lost at 300 K. Another order, even of nearly the same energy, can halve or double a heavy mass.", "The remaining notes are on the crystal's structure and ground state.", "Nearly all the compounds of Fr from which the hull is built are copies of like elements' compounds, so a missing competing phase is likelier than usual.", "Without a U, the gap in r²SCAN+rVV10 of a compound with moments on an open d shell can be several times too narrow.", "With spin–orbit coupling a gap in r²SCAN+rVV10 is usually too narrow, so it needn't be nearer the real one than the gap without.", "The magnetic orders were compared without spin–orbit coupling, which is strong on Re, and can change which is lowest.", "r²SCAN+rVV10 can choose the wrong magnetic order, or give one to a crystal that really has none."], "caution": "Some of these results are doubtful; see the notes after them.", "values": {"electron_mass_mₑ": 3.3, "electron_density_of_states_mass_mₑ": 3.6, "effective_density_of_conduction_states_at_300_K_per_cm3": 1.7e+20, "distance_to_the_next_conduction_band_of_its_spin_eV": 0.06, "hole_mass_mₑ": 4.1, "hole_density_of_states_mass_mₑ": 4.9, "effective_density_of_valence_states_at_300_K_per_cm3": 2.7e+20, "distance_to_the_next_valence_band_of_its_spin_eV": 0.0}, "structure": {"cell": {"a": 10.328}, "sites": [["Fr", "8c", 0.25, 0.25, 0.25], ["Re", "4a", 0, 0, 0], ["Cl", "24e", 0.2295, 0, 0]], "relaxed_in": "r²SCAN+rVV10", "starting_structure": "a guess, made by putting other elements into another crystal's structure, with its cell estimated from like compounds, by learned potentials and a fit to DFT's volumes"}, "ground_state": {"method": "r²SCAN+rVV10", "program": "dft", "energy_above_hull_meV_per_atom": 0, "magnetic_order": "antiferromagnetic"}, "notes_on_the_results": {"notes": ["The magnetic cell is twice as large as the crystal's primitive cell. That folds the bands, so the next band can be the same one, brought from another wavevector."], "on_the_method": {"known_error": "We have no test on magnets or on bands as narrow as its electrons' and holes', whose masses depend strongly on the functional, and whose real carriers often hop as small polarons."}}, "run_times": {"this_property": ["r²SCAN+rVV10 single point with band energies, 5 runs (18 atoms, 108 k-points, spin-polarised): from 33 s (bands at 18 k-points) to 4.7 min (bands at 320 k-points) on 16 vCPUs, summing to 11 min.", "BoltzTraP2, band interpolation and Boltzmann transport (18 atoms, 12 bands, 178 irreducible k-points): 5 s on 4 vCPUs (AMD EPYC).", "Together these used 3.0 vCPU-hours."]}}